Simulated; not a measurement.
{"series": "Substitutional Au at the 1/2⟨110⟩ edge dislocation in fcc elements", "what_changes": "the host", "about": "These values are gathered from the members' own records, and the series may have further members that aren't given here. A pair of members is compared in the methods that have both. The methods disagree on it if two put it in opposite orders, each by more than any stated margin, and it's otherwise too close to tell if one is within that margin. Signs are counted likewise. A percentage is null where the mean size is within the margin. Agreement between methods doesn't show that they're right.", "quantities": [{"quantity": "the binding energy at the best place found, in eV (positive for attraction)", "methods_and_checks": ["Plane-wave PAW DFT, on periodic arrays of dislocations 1 to 4 nm apart. PBEsol relaxed the structures, or RPBE those of Fe, Co and Ni, and the other methods are single points. This kind of calculation narrowly missed its check against measurements. r²SCAN gave 9 of 13 bindings within a factor of 1.5 (median error 18%), while H in Al, N in Fe, O in Ta and Ag in Al were 36 to 70% too weak. Differences between like cases had 13 of 16 signs right, but a median error of 53%, where 50% was allowed. That covers only the hosts Al, Fe, Ni, Cu, Ag, Ta and W."], "members": [{"member": "Al", "PBEsol": 0.14, "r²SCAN": 0.14, "RPBE": 0.12}, {"member": "Ni"}, {"member": "Cu"}, {"member": "Rh"}, {"member": "Pd", "PBEsol": 0.12, "RPBE": 0.09}, {"member": "Ag", "note": "Its record lists doubts.", "PBEsol": 0.01, "r²SCAN": 0.02, "RPBE": 0.02}, {"member": "Ir"}, {"member": "Pt"}]}]}